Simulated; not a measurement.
{"material": "Li", "structure_type": "space group R-3m", "space_group": "R-3m (166)", "method": "Plane-wave PAW DFT, on a perfect, fully ordered crystal. r²SCAN, PBEsol and RPBE each relaxed it at 0 K within its space group, and searched its primitive cell for a lower electronic or magnetic state. Each keeps its own lattice. The main method is r²SCAN, whose lattice and moments any further method takes, with no such search. Spin–orbit coupling is left out unless it's named. The values are thermal means at 295 K over the interpolated bands' Fermi surface, of both spins. ρλ is the resistivity times the mean free path if every state has the same path, and at equal specularity and reflection a lower one usually means that walls and grain boundaries cost less. Its mean is that of the mean conductivity. The ballistic conductance is per area of the named plane. Sheets are counted in the double-zone scheme where the space group sticks bands together. These values have no lab check of their own.", "conventional_cell_by_method": {"r²SCAN": {"a_A": 3.098, "c_A": 22.7677}, "PBEsol": {"a_A": 3.0566, "c_A": 22.4787}, "RPBE": {"a_A": 3.0987, "c_A": 22.7807}}, "primitive_cell_in_r²SCAN": {"vectors_A": [[1.549, 0.8943, 7.5892], [-1.549, 0.8943, 7.5892], [0.0, -1.7886, 7.5892]], "fractional_sites": [["Li", 0.0, 0.0, 0.0], ["Li", 0.2222, 0.2222, 0.2222], ["Li", 0.7778, 0.7778, 0.7778]]}, "by_method": {"r²SCAN": {"rho_lambda_1e-16_ohm_m2": {"along a": 9.86, "along c": 9.69, "mean": 9.8}, "ballistic_conductance_1e15_S_m2": {"(0001)": 0.784, "(10-10)": 0.761, "(11-20)": 0.783, "(10-11)": 0.76, "mean over all planes": 0.765}, "area_of_both_spins_per_A2": 31.2, "mean_speed_1e5_m_s": 9.16, "states_per_eV_and_atom": 0.472}, "PBEsol": {"rho_lambda_1e-16_ohm_m2": {"along a": 9.66, "along c": 9.51, "mean": 9.61}, "ballistic_conductance_1e15_S_m2": {"(0001)": 0.803, "(10-10)": 0.776, "(11-20)": 0.801, "(10-11)": 0.776, "mean over all planes": 0.781}, "area_of_both_spins_per_A2": 31.8, "mean_speed_1e5_m_s": 8.33, "states_per_eV_and_atom": 0.513}, "RPBE": {"rho_lambda_1e-16_ohm_m2": {"along a": 9.88, "along c": 9.72, "mean": 9.82}, "ballistic_conductance_1e15_S_m2": {"(0001)": 0.783, "(10-10)": 0.759, "(11-20)": 0.782, "(10-11)": 0.759, "mean over all planes": 0.763}, "area_of_both_spins_per_A2": 31.1, "mean_speed_1e5_m_s": 8.4, "states_per_eV_and_atom": 0.515}, "r²SCAN with spin–orbit coupling": {"rho_lambda_1e-16_ohm_m2": {"along a": 9.86, "along c": 9.71, "mean": 9.8}, "ballistic_conductance_1e15_S_m2": {"(0001)": 0.783, "(10-10)": 0.761, "(11-20)": 0.783, "(10-11)": 0.761, "mean over all planes": 0.765}, "area_of_both_spins_per_A2": 31.2, "mean_speed_1e5_m_s": 9.16, "states_per_eV_and_atom": 0.472}, "LAK": {"rho_lambda_1e-16_ohm_m2": {"along a": 9.98, "along c": 9.71, "mean": 9.89}, "ballistic_conductance_1e15_S_m2": {"(0001)": 0.786, "(10-10)": 0.752, "(11-20)": 0.777, "(10-11)": 0.752, "mean over all planes": 0.759}, "area_of_both_spins_per_A2": 30.9, "mean_speed_1e5_m_s": 9.49, "states_per_eV_and_atom": 0.456}, "TASK": {"rho_lambda_1e-16_ohm_m2": {"along a": 9.89, "along c": 9.67, "mean": 9.81}, "ballistic_conductance_1e15_S_m2": {"(0001)": 0.787, "(10-10)": 0.759, "(11-20)": 0.781, "(10-11)": 0.759, "mean over all planes": 0.764}, "area_of_both_spins_per_A2": 31.2, "mean_speed_1e5_m_s": 10.8, "states_per_eV_and_atom": 0.4}, "HSE06": {"rho_lambda_1e-16_ohm_m2": {"along a": 9.93, "along c": 9.62, "mean": 9.83}, "ballistic_conductance_1e15_S_m2": {"(0001)": 0.788, "(10-10)": 0.756, "(11-20)": 0.778, "(10-11)": 0.756, "mean over all planes": 0.763}, "area_of_both_spins_per_A2": 31.1, "mean_speed_1e5_m_s": 9.92, "states_per_eV_and_atom": 0.433}}, "mean_rho_lambda": {"range_across_methods_as_percent_of_their_mean": 2.8, "over_copper's_in_the_same_functional": {"r²SCAN": 1.49, "PBEsol": 1.47, "RPBE": 1.42, "r²SCAN with spin–orbit coupling": 1.49, "LAK": 1.5, "TASK": 1.49, "HSE06": 1.49}}, "sheets_in_r²SCAN_at_0_K_with_at_least_1_percent_of_the_area": [{"copies": 1, "form": "open", "percent_of_the_area": 38.0, "mean_speed_1e5_m_s": 9.72}, {"copies": 1, "form": "open", "percent_of_the_area": 37.0, "mean_speed_1e5_m_s": 8.37}, {"copies": 1, "form": "closed, around electrons", "percent_of_the_area": 26.0, "mean_speed_1e5_m_s": 9.34}], "percent_of_the_projected_states_within_0.1_eV_of_the_Fermi_level_in_r²SCAN": {"Li s": 70, "Li p": 30}, "run_times": ["r²SCAN relaxation of the crystal, with a search for lower electronic states, in the DFT code (3 atoms): 90 s on 32 vCPUs (Intel Xeon).", "PBEsol relaxation of the crystal, with a search for lower electronic states, in the DFT code (3 atoms): 34 s on 32 vCPUs (AMD EPYC).", "RPBE relaxation of the crystal, with a search for lower electronic states, in the DFT code (3 atoms): 40 s on 32 vCPUs (Intel Xeon).", "r²SCAN Fermi surface, in the DFT code (3 atoms): 15 s on 16 vCPUs (Intel Xeon 6975P-C).", "PBEsol Fermi surface, in the DFT code (3 atoms): 10 s on 16 vCPUs (Intel Xeon Platinum 8375C).", "RPBE Fermi surface, in the DFT code (3 atoms): 7 s on 16 vCPUs (Intel Xeon 6975P-C).", "r²SCAN with spin–orbit coupling Fermi surface, in the DFT code (3 atoms): 24 s on 16 vCPUs (AMD EPYC 9755).", "LAK Fermi surface, in the DFT code (3 atoms): 12 s on 16 vCPUs (Intel Xeon 6975P-C).", "TASK Fermi surface, in the DFT code (3 atoms): 13 s on 16 vCPUs (AMD EPYC).", "HSE06 Fermi surface, in the DFT code (3 atoms): 13 s on 16 vCPUs (AMD EPYC)."]}